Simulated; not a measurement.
{"property": "segregation of a dopant, solute or vacancy to a planar fault", "host": "BAs", "host_structure": "zinc-blende", "fault": "coherent twin boundary on (1 1 1)", "guest": "Sn on a site of As, at a charge of −1", "series": ["Guests on sites of As at the coherent twin boundary on (1 1 1) in zinc-blende BAs"], "definition": "A segregation energy is that of the cell with the guest at a site, less that with it at the reference, 7.3 Å from the fault's middle. A negative one means that the fault binds the guest. The twin is a rotated one, which keeps the crystal's polarity. The cell has a uniform background of opposite charge, and no free carriers. The record is for this charge alone, which needn't be the stable one. The fault is polar: in r²SCAN an electron's potential energy steps by −0.027 eV across it, as the height rises towards the cation face. So a negative guest lies 0.027 eV higher anywhere below the fault, until free carriers screen the step. Its energies are shifted to count from the crystal on the other side, with the repeated cell's own field taken out. Every method takes r²SCAN's step, so they agree more than they otherwise would. ", "method": "r²SCAN in VASP 6.6.1, with plane waves and PAW, in a fixed periodic cell of 288 sites, in which the faults lie 17 Å apart and the guest 11.7 Å from its images. The learned potential PET-MAD, which knows no charge, relaxed 24 starts, with the guest or its neighbours pushed off each site. r²SCAN relaxed every atom, from each ideal site, shaken and without symmetry. It took the PAW files As, B and Sn_d, and our own optimiser moved the atoms. Any Bader charges are critic2's, on VASP's grid, and any moments are within the PAW spheres. The plane waves had a cutoff of 400 eV, with Gaussian smearing of 0.01 eV, and energies are taken to zero width. The k-mesh was 2×2×1, shifted off Γ. Each final structure was run with and without spin, unless it had closed shells and a gap of over 0.4 eV, and the lower state kept. HSE06 and PBEsol repeated the main sites as single points on r²SCAN's structures, at 400 and 400 eV. The structures were scaled by 0.998 for PBEsol, which brings the pure host to that functional's own volume. HSE06 began from r²SCAN's spin, at the one k-point (¼, ¼, ¼) and with a coarser grid for the orbitals, and its energies add r²SCAN's change from those to its own mesh and grid. There is no spin–orbit coupling, and no vibration or temperature. Neighbours are listed out to 2.53 Å, or to 1.22 times the nearest one's distance if that is more. The clean fault's and the perfect crystal's values are from smaller cells, with their own meshes and cutoffs. VASP's warning BRMIX is harmless where it comes from starting a charged cell with neutral atoms' densities.", "known_errors": "No segregation energy has been checked against a measurement. Wider or longer cells moved ten guests' energies by 0.003 eV (3%) on average, and at most by 0.019. A search with about three times the starts, and harder shakes, changed one of 32 cases drawn at random by over 0.01 eV: an interstitial H, by 0.08. None of those guests had a lone pair. Any checks and tests that are quoted were made in another program, our DFT code, on like cells. On 33 cases in semiconductors, the two programs' segregation energies differed on average by 0.005 eV (2%) in r²SCAN and 0.004 (2%) in HSE06, and at most by 0.04 of 1.5 eV.", "segregation_energy_on_the_site_nearest_the_fault's_middle_eV": {"r2SCAN": -0.085, "HSE06": -0.085, "PBEsol": -0.083}, "agreement": "The methods agree on the sign. They span 0.002, or 2% of their mean size.", "sites": [{"height_ang": 1.05, "segregation_energy_eV": {"r2SCAN": -0.085, "HSE06": -0.085, "PBEsol": -0.083}, "r2SCAN": {"without_the_guest": {"stacking": "hexagonal", "neighbours_ang": "3 B at 2.074, 1 B at 2.094"}, "neighbours_ang": "3 B at 2.208, 1 B at 2.224", "move_off_the_site_ang": 0.01, "bader_charge_e": 0.7, "gap_on_a_mesh_that_misses_the_band_edges_eV": 1.23}}, {"height_ang": -1.74, "segregation_energy_eV": {"r2SCAN": -0.011, "HSE06": -0.01, "PBEsol": -0.008}, "r2SCAN": {"without_the_guest": {"stacking": "cubic", "neighbours_ang": "4 B at 2.073"}, "neighbours_ang": "4 B at 2.210", "move_off_the_site_ang": 0.0, "bader_charge_e": 0.7, "gap_on_a_mesh_that_misses_the_band_edges_eV": 1.21}}, {"height_ang": 3.81, "segregation_energy_eV": {"r2SCAN": -0.002}, "r2SCAN": {"without_the_guest": {"stacking": "cubic", "neighbours_ang": "4 B at 2.071"}, "neighbours_ang": "4 B at 2.204", "move_off_the_site_ang": 0.0, "bader_charge_e": 0.7, "gap_on_a_mesh_that_misses_the_band_edges_eV": 1.25}}, {"height_ang": -4.5, "segregation_energy_eV": {"r2SCAN": 0.031}, "r2SCAN": {"without_the_guest": {"stacking": "cubic", "neighbours_ang": "4 B at 2.073"}, "neighbours_ang": "3 B at 2.205, 1 B at 2.209", "move_off_the_site_ang": 0.0, "bader_charge_e": 0.7, "gap_on_a_mesh_that_misses_the_band_edges_eV": 1.24}}, {"height_ang": 6.57, "segregation_energy_eV": {"r2SCAN": -0.002}, "r2SCAN": {"without_the_guest": {"stacking": "cubic", "neighbours_ang": "4 B at 2.073"}, "neighbours_ang": "4 B at 2.206", "move_off_the_site_ang": 0.0, "bader_charge_e": 0.7, "gap_on_a_mesh_that_misses_the_band_edges_eV": 1.26}}, {"height_ang": -7.26, "role": "the reference", "stands_at_eV": 0.027, "r2SCAN": {"without_the_guest": {"stacking": "cubic", "neighbours_ang": "4 B at 2.073"}, "neighbours_ang": "3 B at 2.204, 1 B at 2.209", "move_off_the_site_ang": 0.0, "bader_charge_e": 0.7, "gap_on_a_mesh_that_misses_the_band_edges_eV": 1.25}}], "clean_fault_r2SCAN": {"energy_mJ_per_m2": 15.7, "expansion_along_the_normal_ang": 0.021, "volume_for_each_site_ang3": 13.73}, "perfect_crystal_r2SCAN": {"space_group": "F-43m (216)", "unstrained_cell_to_which_the_indices_refer": {"a_ang": 4.787, "b_ang": 4.787, "c_ang": 4.787, "alpha": 90.0, "beta": 90.0, "gamma": 90.0}, "bulk_modulus_at_fixed_shape_and_sites_GPa": 142, "unstrained_gap_on_its_own_denser_mesh_eV": 1.4}, "structures_r2SCAN": {"about": "The atoms are those nearest the guest, in Å from it, with z along the fault's normal.", "cell_ang": [[10.154, -5.862, 0.0], [0.0, 11.725, 0.0], [0.0, 0.0, 33.204]], "at_a_height_of_1.05_ang": ["Sn 0.000 0.000 0.000", "B 1.800 1.040 0.744", "B 0.000 -2.079 0.744", "B -1.800 1.039 0.743", "B 0.000 0.000 -2.224", "As 1.689 -2.962 0.019", "As 1.721 2.944 0.018", "As 3.410 0.019 0.019", "As -1.689 -2.962 0.018", "As -3.410 0.019 0.018", "As -1.721 2.944 0.018", "As 1.716 0.991 2.781", "As 0.000 -1.982 2.782", "As -1.717 0.991 2.781", "As 0.000 -1.954 -2.809", "As 1.693 0.977 -2.810", "As -1.693 0.977 -2.810"], "at_the_reference": ["Sn 0.000 0.000 0.000", "B -1.800 -1.039 0.734", "B 1.800 -1.039 0.734", "B 0.001 2.079 0.733", "B 0.000 0.000 -2.209", "As 3.408 -0.015 0.011", "As -1.718 -2.944 0.011", "As 1.718 -2.943 0.011", "As -3.408 -0.015 0.011", "As 1.691 2.960 0.011", "As 0.000 1.983 2.773", "As -1.690 2.960 0.011", "As 1.692 0.977 -2.794", "As -1.717 -0.991 2.774", "As 1.717 -0.992 2.774", "As 0.000 -1.954 -2.794", "As -1.693 0.977 -2.794"]}, "run_times": ["r²SCAN relaxation of the perfect crystal, in VASP (2 atoms): 78 s on 16 vCPUs (AMD EPYC).", "r²SCAN relaxation of a fault, with single points of it and of the perfect crystal, in VASP, 2 runs (24 to 52 atoms): 210 to 814 s each on 32 vCPUs (AMD EPYC).", "a search of a guest's sites and forms on the learned potential PET-MAD (288 atoms): 205 s on 16 vCPUs (AMD EPYC).", "r²SCAN runs of the wide cell without a guest, in VASP, 2 runs (288 atoms): 923 to 4,587 s each on 32 vCPUs (AMD EPYC, Intel Xeon).", "r²SCAN relaxation and single point of a guest at one site, in VASP, 6 runs (288 atoms): 3,147 to 5,337 s each on 32 vCPUs (AMD EPYC).", "HSE06 single points on r²SCAN's structures, in VASP, 3 runs (288 atoms): 4,570 to 7,611 s each on 32 vCPUs (AMD EPYC, Intel Xeon).", "PBEsol search for the perfect crystal's volume, in VASP (2 atoms): 12 s on 16 vCPUs (AMD EPYC).", "PBEsol single points on r²SCAN's structures, in VASP, 3 runs (288 atoms): 370 to 390 s each on 32 vCPUs (AMD EPYC, Intel Xeon)."]}